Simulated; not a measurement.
{"formula": "Sc2SeO6", "space_group": "P321", "property": "lattice thermal conductivity", "of": {"temperature_K": 300}, "method": {"name": "the phonons' Boltzmann equation with three-phonon, four-phonon and isotope scattering, and wave-like tunnelling between branches, on forces from r²SCAN", "program": "The DFT code, phono3py 4.13 and FourPhonon 1.3, with our own scripts for the force constants", "known_error": "In our test of r²SCAN near 300 K on 44 crystals that are bonded in three dimensions, it lay typically 13% above single crystals' measured values and 50% above polycrystals', and one in ten was off by a factor of 2."}, "notes": ["The crystal is taken as perfectly ordered, and any mixing of its elements on one kind of site, as in a solid solution, would usually lower the conductivity, and greatly if their masses differ widely.", "The conductivity is a mean over directions, for the perfect lattice as it is at 0 K, whether or not that survives to this temperature.", "The force constants were fitted to the forces in 52 randomly displaced supercells, with Born charges found by perturbation theory with r²SCAN.", "The strongest bonds set the cubic forces' share, which says little of a loosely held atom.", "The carriers' medians are weighted by the heat that each mode carries, and that of the free path needn't be the product of the other two. These medians follow whichever modes still carry the heat, so more scattering can raise them.", "Branches are counted from the lowest at each wavevector.", "The phonons' mesh has 225 wavevectors, and a listed mode's share of the heat is that of all its equivalent wavevectors together. The modes nearest Γ also stand for the longer waves that the mesh misses, so their shares, and those of the lowest frequencies, depend on the mesh.", "Tunnelling between branches is in the conductivity, and is left out of the shares of the heat and of the medians.", "An element's sites are numbered in the order in which the structure lists them.", "Wavevectors q are in the reciprocal axes of the conventional cell.", "The remaining notes are on the crystal's structure and ground state.", "The gap in r²SCAN is typically 20 to 30% too narrow, by our tests."], "structure": {"cell": {"a": 8.476, "c": 4.795}, "sites": [["Sc", "3e", 0.3742, 0, 0], ["Sc", "3f", 0.7096, 0, 0.5], ["Se", "1a", 0, 0, 0], ["Se", "2d", "1/3", "2/3", 0.4982], ["O", "6g", 0.0861, 0.201, 0.2087], ["O", "6g", 0.1336, 0.5844, 0.2846], ["O", "6g", 0.2268, 0.4654, 0.7129]], "relaxed_in": "r²SCAN", "starting_structure": "a guess, made by putting other elements into another crystal's structure, and relaxing or resizing it with learned potentials"}, "values": {"conductivity_W_per_m_K": 5.6, "conductivity_by_axis_W_per_m_K": {"a": 4.9, "b": 4.9, "c": 6.8}, "isotopically_pure_conductivity_W_per_m_K": 5.6, "conductivity_in_100_nm_grains_W_per_m_K": 3.8, "conductivity_by_axis_within_one_100_nm_grain_W_per_m_K": {"a": 3.3, "b": 3.3, "c": 4.6}, "frequency_below_which_heat_is_carried_in_100_nm_grains_cm-1": {"50%": 84, "90%": 214}, "percent_of_heat_by_the_lowest_three_branches_in_100_nm_grains": 68, "lattice_thermal_diffusivity_mm2_per_s": 2.1, "isochoric_heat_capacity_MJ_per_m3_K": 2.69, "heat_carriers": {"median_free_path_nm": 45, "median_speed_km_per_s": 3.7, "median_lifetime_ps": 11, "percent_of_heat_capacity_that_carries_half_the_heat": 0.53}, "frequency_below_which_heat_is_carried_cm-1": {"50%": 69, "90%": 156}, "percent_of_heat_by_frequency_cm-1": {"0 to 50": 30, "50 to 100": 45, "100 to 150": 14, "150 to 200": 3, "200 to 250": 2, "250 to 300": 2, "over 300": 4}, "percent_of_heat_by_branch": {"1": 27, "2": 28, "3": 24, "4": 4, "5": 3, "6": 2, "7 to 81": 12}, "modes_that_carry_the_most_heat": [{"branch": 3, "at": "q = (1/5, 0, 0)", "equivalent_wavevectors": 6, "frequency_cm-1": 69, "speed_km_per_s": 7.0, "lifetime_ps": 12, "percent_of_heat": 7.8}, {"branch": 3, "at": "q = (0, 0, 1/9)", "equivalent_wavevectors": 2, "frequency_cm-1": 57, "speed_km_per_s": 7.2, "lifetime_ps": 27, "percent_of_heat": 5.7}, {"branch": 2, "at": "q = (1/5, 0, 0)", "equivalent_wavevectors": 6, "frequency_cm-1": 40, "speed_km_per_s": 4.2, "lifetime_ps": 22, "percent_of_heat": 5.5}, {"branch": 1, "at": "q = (0, 1/5, 1/9)", "equivalent_wavevectors": 6, "frequency_cm-1": 45, "speed_km_per_s": 3.7, "lifetime_ps": 34, "percent_of_heat": 5.4}, {"branch": 1, "at": "q = (1/5, 0, 0)", "equivalent_wavevectors": 6, "frequency_cm-1": 35, "speed_km_per_s": 3.8, "lifetime_ps": 23, "percent_of_heat": 4.7}, {"branch": 3, "at": "q = (1/5, 0, 1/9)", "equivalent_wavevectors": 6, "frequency_cm-1": 88, "speed_km_per_s": 6.2, "lifetime_ps": 9.7, "percent_of_heat": 4.3}, {"branch": 1, "at": "q = (1/5, 0, 1/9)", "equivalent_wavevectors": 6, "frequency_cm-1": 45, "speed_km_per_s": 3.7, "lifetime_ps": 25, "percent_of_heat": 4.0}, {"branch": 2, "at": "q = (0, 1/5, 1/9)", "equivalent_wavevectors": 6, "frequency_cm-1": 48, "speed_km_per_s": 3.8, "lifetime_ps": 22, "percent_of_heat": 3.7}], "heat_capacity_weighted_anharmonic_linewidth_percent_of_frequency": 1.5, "cubic_forces_at_classical_thermal_displacements_percent_of_harmonic": 12, "four_phonon_percent_of_heat_carrying_phonons_scattering": 3, "tunnelling_percent_of_conductivity": 10}, "ground_state": {"method": "r²SCAN", "program": "dft", "energy_above_hull_meV_per_atom": 31, "magnetic_order": "none"}, "notes_on_the_results": {"notes": ["The conductivity would be 3% higher without four-phonon scattering, and unchanged in the relaxation-time approximation.", "Our own correction for the longest sound waves, which phono3py's mesh samples poorly, gives 18% of the conductivity.", "The grains' walls are taken to scatter every phonon. The conductivity in grains includes 0.59 W/(m K) of tunnelling, which was calculated again with the walls' scattering added to the modes' widths. The values by axis within one grain include tunnelling.", "Tunnelling isn't calculated again for the mean values without four-phonon scattering and with one isotope of each element, but is held at 0.58 W/(m K).", "By the fitted force constants, the lowest optical mode at Γ is 116 cm⁻¹, with 63% of its kinetic energy on O (48% on O1) and 35% on Se (23% on Se1 and 12% on Se2); and the lowest mode of the waves that double the cell, at M, is 71 cm⁻¹, with 40% of its kinetic energy on O (16% on O3 and 14% on O1), 32% on Sc (18% on Sc2 and 14% on Sc1) and 29% on Se (22% on Se2). A mode can be low because its atoms are heavy, so these shares needn't show which atom is held most loosely.", "A separate calculation of its harmonic spectrum, by frozen waves, found no imaginary mode at its own wavevectors."]}, "run_times": {"this_property": ["Drawing of randomly displaced supercells: 3 s on 4 vCPUs (AMD EPYC).", "r²SCAN single point, 56 runs: from 8 s (81 atoms, 4 k-points) to 48 s (135 atoms, 2×2×2 k-mesh) on 16 vCPUs (AMD EPYC), summing to 16 min.", "r²SCAN DFPT permittivity and Born charges with their ground state (27 atoms, 36 k-points, further k-points of its own for the field's response): 24 s on 16 vCPUs (AMD EPYC).", "phono3py and FourPhonon, phonon Boltzmann transport with three-phonon scattering and randomly sampled four-phonon processes, after a fit of force constants to given forces (27 atoms, 225 three-phonon q-points): 7.1 min on 16 vCPUs (AMD EPYC).", "Together these used 6.2 vCPU-hours."]}}